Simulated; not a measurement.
{"reaction": "SiCl(CH3)3 + SiH(NH2)3 → SiH(CH3)3 + SiCl(NH2)3", "site": "SiH(NH2)3 stands for a hydride on nitride. The surface is silicon nitride.", "what": "Exchange. It breaks Si–Cl and Si–H, and makes Si–H and Si–Cl.", "about": "In area-selective deposition, unwanted growth often starts at a few sites or flaws of the surface that should stay bare. This is one first reaction at such a site, of a precursor, a fragment of one, an inhibitor, a co-reactant or a by-product. The second reactant is a small molecule that stands for one site of a surface, and its other groups only cap the bonds that would go on into the solid. It's free in the gas, so it lacks the solid's stiffness, crowding and neighbouring sites, and a cap that bends round and binds can set a value or a trend. Each molecule is taken as a monomer, though some dimerise, as many of Al's do. The entropies and rates are those of two free molecules, so they don't give a chance of sticking to a surface. The reaction was listed by rule, so the same pair may react faster in another way, and its molecules may never have been made. A complex may be held by a cap, and needn't be the lowest. Formulas show which atoms were joined at the start, and no multiple bonds.", "method": {"program": "PySCF 2.15.1, in Gaussian basis sets with density fitting. Elements beyond Kr have scalar-relativistic core potentials, and lighter ones no relativity.", "search": "The learned potential OrbMol-v2 searched each molecule's shapes, conformers and spins. It sought the path from random guesses with the bonds half made, and by drawing the free molecules together, and followed each saddle down on both sides. Isomers of one complex are taken to interconvert freely.", "structures": "The lowest few forms of each molecule and the lowest path's saddles were relaxed in ωB97X-D3(BJ), in def2-TZVP with def2-SVP on C and H. So were that path's intermediates, and the reactants' complex and the deepest one where the potential binds them by over 34 kJ/mol, in one whole spin. That functional also gave the harmonic vibrations (by finite differences), the dipoles, the Mayer bond orders and the Hirshfeld charges, whose free atoms are spherical, spin-restricted Hartree–Fock ones.", "energies": "Single points on those structures in def2-TZVPD, with no counterpoise correction. ωB97M-V is the main method, and each molecule has the spin that is lowest in it. Open shells are unrestricted, and so is a singlet saddle, pair's complex or molecule with a partly filled d shell, where ωB97X-D3(BJ) finds that lower. Those states were tested for stability only in that functional, from which the others start. The d⁰ molecules of Cr, Ru and Os were tested too, unless a doubt says otherwise, but are taken as open shells only where all four functionals prefer that by 8 kJ/mol or more, since exact exchange favours it. Other singlet molecules are restricted and untested. r²SCAN has no exact exchange, and usually puts barriers too low. Spin–orbit coupling is left out, but for the levels of free O, OH and halogen atoms, which are from separate first-order PBE0 runs in our DFT code.", "CCSD(T)": "On restricted Hartree–Fock orbitals with a frozen core, in def2-TZVPP, plus MP2's change on going to def2-QZVPP. It isn't extrapolated to a complete basis. Transition metals' outer s and p shells, and the d shells of Ga to Br and In to I, are correlated in these valence bases with no counterpoise correction, which overbinds their saddles and complexes (by up to 26 kJ/mol, or 39%, in a few tests in MP2).", "thermal_terms": "Ideal gases at 1 bar, of rigid rotors with unscaled harmonic vibrations, each in one conformer. The entropy of modes under about 100 cm⁻¹ is damped by Grimme's formula. All the methods share these terms.", "rates": "Transition-state theory from the free reactants over each saddle, with Eckart's tunnelling. That is in series with their meeting, as hard spheres 5 Å across, and with the products' parting, by detailed balance with such a meeting (or for a single product, with its falling apart at kT/h). They're forward rates, in the limit of high pressure, with any complex in a steady state. An error of 10 kJ/mol changes one eightfold at 300 °C. The shared entropies' error can be tenfold too, and isn't in the spread."}, "known_errors": ["Against measurements on small molecules, ωB97M-V missed three of our five marks. Its reaction enthalpies are off by 7 kJ/mol on average (8%) in 27 cases with no transition metal, which passed, and by 20 (24%) in 14 with one, which missed. Its 16 rates of abstraction are off threefold on average, which passed. Its 12 other rates are off twentyfold, and their changes between like cases by 106%, which missed. The worst are its only two of transition metals: Ti(NMe2)4 with NH3 is ten million times too slow, for no known reason, and Fe(CO)4 with H2, which changes spin, 20,000 times too fast. Its 20 activation energies are off by 7 kJ/mol (42%), which missed. In that order CCSD(T), which lacks that Ti case, is off by 6%, 16%, elevenfold, eightfold and 21%. Four more cases have no calculated rate. Nearly all the rates are of silanes and germanes, and none is of Mo, W, Ru, Rh or Ir, nor of an exchange between centres, a silylation, an addition to an oxo or a transfer of O.", "In 47 random cases with a rate, most of them small, a separate search from other random starts gave one over ten times higher in 1 (2%), by 300,000 times, and over ten times lower in 2.", "DFT refines only the potential's lowest saddle for a stage, unless that fails. ", "No site's model was checked against a measurement on a surface. So a small difference between two sites may be chance."], "molecules": {"SiCl(CH3)3": {"spin": "singlet", "reacting_bonds": ["Si–Cl 2.08 Å, order 1.09"], "charges_e": ["Si +0.39"], "dipole_D": 2.32, "symmetry_number": 3}, "SiH(NH2)3": {"spin": "singlet", "reacting_bonds": ["Si–H 1.49 Å, order 0.95"], "charges_e": ["Si +0.42"], "dipole_D": 1.11, "symmetry_number": 1}, "SiH(CH3)3": {"spin": "singlet", "reacting_bonds": ["Si–H 1.49 Å, order 0.94"], "charges_e": ["Si +0.36"], "dipole_D": 0.64, "symmetry_number": 3}, "SiCl(NH2)3": {"spin": "singlet", "reacting_bonds": ["Si–Cl 2.07 Å, order 1.10"], "charges_e": ["Si +0.44"], "dipole_D": 2.49, "symmetry_number": 1}}, "reaction_enthalpy_at_298_K_kJ_mol": {"ωB97M-V": -1.6, "PW6B95-D3(BJ)": -1.7, "PBE0-D3(BJ)": -1.8, "r²SCAN-D4": -2.5, "CCSD(T)": -1.6, "range": "0.9 kJ/mol, of values near zero", "signs": "too near zero to tell"}, "of_which_zero_point_kJ_mol": -0.2, "reaction_entropy_at_298_K_J_mol_K": 0.2, "ωB97M-V_reaction_free_energy_at_1_bar_kJ_mol": {"100 °C": -1.7, "200 °C": -1.8, "300 °C": -1.8, "400 °C": -1.8}, "paths": [{"whole_spin": "singlet", "tries": 176, "path": "The lowest found. A lower one may exist.", "stages": [{"imaginary_mode_cm-1": "132i", "enthalpy_over_the_free_reactants_at_298_K_kJ_mol": {"ωB97M-V": 141.2, "PW6B95-D3(BJ)": 133.5, "PBE0-D3(BJ)": 133.7, "r²SCAN-D4": 133.4, "range": "7.8 kJ/mol, 6% of their mean size", "signs": "agree"}, "of_which_zero_point_kJ_mol": 6.1, "entropy_at_298_K_J_mol_K": -177.5, "parting": ["Si–Cl 2.53 Å, order 0.48", "Si–H 1.56 Å, order 0.51"], "forming": ["Si–H 1.65 Å, order 0.42", "Si–Cl 2.75 Å, order 0.27"], "other_bonds_between_the_two": ["Si–Si 3.02 Å, order 0.16"], "charge_on_the_first_reactants_atoms_e": -0.13, "structure_Å": "C 0.00 0.00 0.00; H -0.56 -0.93 0.16; H 1.06 -0.27 -0.12; H -0.34 0.49 -0.93; Si -0.19 1.16 1.44; C -1.80 1.31 2.36; H -2.30 0.34 2.49; H -1.61 1.73 3.36; H -2.47 2.01 1.82; C 0.09 2.89 0.73; H -0.72 3.14 0.03; H 0.10 3.65 1.53; H 1.05 2.96 0.19; Cl 0.30 -0.82 2.94; N 2.92 2.71 3.60; H 2.47 3.59 3.82; H 3.68 2.85 2.96; Si 1.99 1.26 3.53; H 1.25 1.46 2.17; N 0.87 1.46 4.79; H 0.23 0.72 5.02; H 1.13 2.04 5.58; N 3.15 0.06 3.25; H 4.11 0.20 3.54; H 2.89 -0.90 3.12"}]}], "rates": {"°C": [100, 200, 300, 400], "log10_rate_constant_cm3_per_molecule_and_s": {"ωB97M-V": [-35.5, -31.3, -28.5, -26.5], "PW6B95-D3(BJ)": [-34.5, -30.4, -27.8, -25.9], "PBE0-D3(BJ)": [-34.5, -30.4, -27.8, -25.9], "r²SCAN-D4": [-34.5, -30.4, -27.7, -25.9], "range": [1.0, 0.9, 0.8, 0.6]}, "ωB97M-V_log10_chance_per_collision": [-26.1, -21.8, -19.1, -17.1], "ωB97M-V_limited_at_300_°C_by": "a saddle", "ωB97M-V_tunnelling_factor_at_the_highest_saddle": [1.0, 1.0, 1.0, 1.0]}, "run_times": ["search over shapes, conformers and spins, with the learned potential OrbMol-v2, 4 runs (11 to 14 atoms): 17 to 35 s each on 4 vCPUs (AMD EPYC, Intel Xeon).", "ωB97X-D3(BJ) relaxations and vibrations, and single points in four functionals, in PySCF, 3 runs (11 to 14 atoms): 147 to 279 s each on 8 vCPUs (AMD EPYC, Intel Xeon).", "ωB97X-D3(BJ) relaxations and vibrations, and single points in four functionals, in PySCF (14 atoms): 213 s on 4 vCPUs (AMD EPYC).", "search for a reaction's path, with the learned potential OrbMol-v2, 2 runs (25 atoms): 734 to 888 s each on 16 vCPUs (AMD EPYC, Intel Xeon).", "ωB97X-D3(BJ) saddle search and vibrations, and single points in four functionals, in PySCF (25 atoms): 1,655 s on 16 vCPUs (Intel Xeon).", "CCSD(T) in a triple-zeta basis, and MP2 in that and a quadruple-zeta one, in PySCF (14 atoms): 504 s on 16 vCPUs (AMD EPYC).", "CCSD(T) in a triple-zeta basis, and MP2 in that and a quadruple-zeta one, in PySCF, 3 runs (11 to 14 atoms): 273 to 525 s each on 8 vCPUs (AMD EPYC, Intel Xeon)."]}